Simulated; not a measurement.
{"material": "F-43m BN(100) on I4/mmm SnF₄(001)", "family": "junctions of semiconductors and insulators", "design": {"substrate": "SnF4", "film": "BN F-43m", "fit": 1}, "method": "One abrupt interface between two stoichiometric slabs in vacuum, at 0 K, with the film strained to the substrate. Indices are on the axes of each space group's standard setting. Each crystal was relaxed beforehand in r²SCAN+rVV10 in VASP. The learned potential PET-MAD ranked its faces and endings, and with D3 chose the arrangement, and but for magnetic metals and some other magnets set the film's thinning and inner displacements and each slab's far face, which DFT holds as they are. r²SCAN+rVV10 in our DFT code (PAW, 480 eV, dipole correction) relaxed up to 6 Å on each side of the interface, and the same atoms of each slab alone, for up to three pairs of endings. The values are those of the pair with the highest work of separation less the cost of its two cuts, which is the potential's less what the bare slabs gain in DFT. Band edges are those of the unstrained bulk crystals in HSE06, plus any spin–orbit shift from r²SCAN in VASP, lined up by the atoms' potentials in each slab's middle, and followed to the interface along any field there.", "check_against_measurements": {"summary": "The valence offsets were compared with published measurements on 103 pairs, whatever face was measured, and the conduction offsets on 40, many of them derived from measured gaps. They were 0.91 and 0.93 eV off (root mean square). Half of the valence offsets were within 0.38 eV, but 19 missed by over 1 eV, and the worst by 3.9 eV. Sorted afterwards, those with a face that is said to be made neutral by a partly filled plane, or with a warning of a field, did no better than predicting no change, and those with a gap of over 6 eV were about 1.2 eV off. The work and the dipole are unchecked. About a fifth of the library was added after this comparison: most of its magnets, ordered alloys and semimetals, every crystal of over 24 atoms, and those with Pr, Nd or a noble gas.", "properties": {"valence offset": {"bar": "missed, with a mean error in a change of 0.92 eV, against a bar of 0.35 and 1.76 for predicting no change", "least_change_taken_as_resolved": "0.95 eV"}, "conduction offset": {"bar": "missed, with a mean error in a change of 0.70 eV, against a bar of 0.35 and 1.42 for predicting no change", "least_change_taken_as_resolved": "0.95 eV"}}}, "known_limit": "Our DFT code often warns that a k-mesh, which is shifted off Γ, lacks the crystal's symmetry. For 107 bulk crystals with that warning, the HSE06 gaps were within 0.1 eV of VASP's. Its effect on the slabs is untested.", "warnings": ["Nothing tests how far the two crystals would react in time, or whether this interface could be grown. Other faces, endings or oxygen contents can give very different values."], "caution": "Some of these results are doubtful; see the notes after them.", "substrate": {"formula": "SnF4", "space_group": "I4/mmm", "lattice_lengths_A": [4.065, 4.065, 7.606], "face": "(001)", "cells_in_the_ending": 1, "outer_planes_before_relaxing": "F, SnF₂ at 1.9 Å", "on_the_relaxed_bare_face": "each element's outermost atom lies at a depth of 0.0 Å for F and 1.9 Å for Sn", "hse06_gap_eV": 5.54, "r2scan_rvv10_gap_without_spin_orbit_coupling_eV": 4.07, "spin_orbit_coupling_included": true, "bare_ionisation_energy_eV": 12.5, "bare_electron_affinity_eV": 6.96}, "film": {"formula": "BN", "space_group": "F-43m", "lattice_lengths_A": [3.611, 3.611, 3.611], "face": "(100)", "cells_in_the_ending": 2, "outer_planes_before_relaxing": "B, N₂ at 0.9 Å, B₂ at 1.8 Å, N₂ at 2.7 Å", "on_the_relaxed_bare_face": "each element's outermost atom lies at a depth of 0.0 Å for B and 0.4 Å for N", "note": "The lattice lengths are the unstrained crystal's, and the bare levels the strained film's.", "hse06_gap_eV": 5.79, "r2scan_rvv10_gap_without_spin_orbit_coupling_eV": 4.96, "spin_orbit_coupling_included": false, "bare_ionisation_energy_eV": 6.41, "bare_electron_affinity_eV": 0.62}, "fit": "10 cells of BN(100) on 4 of SnF₄(001), with [02-1] along [100], in 66.1 Å² and 260 atoms; the film is strained by +0.7% and +0.7% in the plane and −0.3% along its normal", "values": {"valence_offset_eV": 2.6, "conduction_offset_eV": 2.84, "work_of_separation_J_per_m2": 1.36, "shortest_distance_across_A": 1.31, "interface_dipole_eV": -3.49, "alignment": "staggered (type II), with the lower conduction edge in SnF₄ and the higher valence edge in BN"}, "standard_errors": {}, "definitions": {"valence_offset_eV": "The film's valence edge less the substrate's.", "conduction_offset_eV": "The film's conduction edge less the substrate's.", "work_of_separation_J_per_m2": "The energy to part the interface into two relaxed slabs, with the film still strained.", "shortest_distance_across_A": "The shortest distance between an atom of the substrate and one of the film.", "interface_dipole_eV": "How far joining raises the film's levels against the substrate's, from where a common vacuum level puts them."}, "search": ["the learned potential PET-MAD, with D3's dispersion, relaxed 32 placings of 2 pairs of endings, and has a work of separation of 1.57 J/m² for this one", "SnF₄ ends, before relaxing and in one cell of its face, in F, SnF₂ at 1.9 Å", "BN(100) is made neutral by a partly filled outer plane, and ends, before relaxing and in 2 cells of its face, in B, N₂ at 0.9 Å, B₂ at 1.8 Å, N₂ at 2.7 Å"], "other_endings": [], "bonding": "shortest distance across 1.31 Å (B–F, the film's atom first); contacts within 1.17 times their covalent radii and 0.7 Å of both atoms' shortest: B–F 6.1 per nm² at 1.31–1.32 Å", "structure": {"cell_A": [[8.129, 0.0, 0.0], [0.0, 8.129, 0.0], [0.0, 0.0, 50.4]], "symbols": "F Sn F F F F Sn F F F F Sn F F F F Sn F F F F Sn F F F F Sn F F F F Sn F F F F Sn F F F F Sn F F F F Sn F F F F Sn F F F F Sn F F F F Sn F F F F Sn F F F F Sn F F F F Sn F F F F Sn F F F F Sn F F F F Sn F F F F Sn F F F B N N B B N N B B N N B B N N B B N N B B N N B B N N B B N N B B N N B B N N B B N N B B N N B B N N B B N N B B N N B B N N B B N N B B N N B B N N B B N N B B N N B B N N B B N N B B N N B B N N B B N N B B N N B B N N B B N N B B N N B B N N B B N N B B N N B B N N B B N N B B N N B B N N B B N N B B N N B B N N B", "substrate_atoms": 100, "positions_from_the_learned_potential_A": [[8.12, 0.0, 7.7], [8.13, 8.13, 9.58], [8.13, 2.03, 9.56], [2.03, 8.13, 9.56], [4.06, 4.07, 11.47], [2.03, 2.03, 11.6], [2.03, 2.03, 13.49], [2.03, 0.0, 13.49], [0.0, 2.03, 13.49], [2.03, 2.03, 15.39], [0.0, 0.0, 15.39], [0.0, 0.0, 17.29], [0.0, 2.03, 17.29], [2.03, 0.0, 17.29], [4.06, 4.06, 19.19], [2.03, 2.03, 19.2], [2.03, 2.03, 21.1], [2.03, 0.0, 21.1], [0.0, 2.03, 21.1], [2.05, 2.02, 22.99], [8.11, 0.06, 22.83], [0.03, 7.35, 24.59], [7.94, 1.41, 25.23], [2.12, 0.12, 25.1], [2.95, 3.97, 27.67], [8.12, 4.07, 7.7], [8.13, 4.06, 9.58], [8.13, 6.09, 9.56], [2.03, 4.06, 9.56], [4.06, 0.0, 11.47], [2.03, 6.1, 11.6], [2.03, 6.1, 13.49], [2.03, 4.06, 13.49], [0.0, 6.1, 13.49], [2.03, 6.1, 15.39], [0.0, 4.06, 15.39], [0.0, 4.06, 17.29], [0.0, 6.1, 17.29], [2.03, 4.06, 17.29], [4.06, 8.13, 19.19], [2.03, 6.1, 19.2], [2.03, 6.1, 21.1], [2.03, 4.06, 21.1], [0.0, 6.1, 21.1], [1.97, 6.16, 23.01], [0.03, 4.12, 23.43], [8.13, 3.35, 25.19], [0.15, 4.79, 26.45], [1.94, 3.16, 25.35], [4.35, 0.13, 27.63], [4.05, 0.0, 7.7], [4.06, 8.13, 9.58], [4.06, 2.03, 9.56], [6.09, 8.13, 9.56], [8.13, 4.07, 11.47], [6.1, 2.03, 11.6], [6.1, 2.03, 13.49], [6.1, 0.0, 13.49], [4.06, 2.03, 13.49], [6.1, 2.03, 15.39], [4.06, 0.0, 15.39], [4.06, 0.0, 17.29], [4.06, 2.03, 17.29], [6.1, 0.0, 17.29], [8.13, 4.06, 19.19], [6.1, 2.03, 19.2], [6.1, 2.03, 21.1], [6.1, 0.0, 21.1], [4.06, 2.03, 21.1], [6.08, 2.05, 23.0], [4.09, 8.07, 22.91], [4.04, 8.06, 24.8], [4.24, 1.79, 25.36], [5.93, 7.81, 25.21], [7.81, 2.34, 27.66], [4.05, 4.07, 7.7], [4.06, 4.06, 9.58], [4.06, 6.09, 9.56], [6.09, 4.06, 9.56], [8.13, 0.0, 11.47], [6.1, 6.1, 11.6], [6.1, 6.1, 13.49], [6.1, 4.06, 13.49], [4.06, 6.1, 13.49], [6.1, 6.1, 15.39], [4.06, 4.06, 15.39], [4.06, 4.06, 17.29], [4.06, 6.1, 17.29], [6.1, 4.06, 17.29], [8.13, 8.13, 19.19], [6.1, 6.1, 19.2], [6.1, 6.1, 21.1], [6.1, 4.06, 21.1], [4.06, 6.1, 21.1], [6.14, 6.11, 23.01], [4.04, 4.09, 22.99], [4.02, 3.98, 24.96], [3.8, 6.24, 25.45], [6.18, 3.55, 25.42], [1.28, 7.29, 27.65], [2.01, 1.22, 42.7], [0.79, 5.67, 42.33], [1.61, 0.01, 42.33], [2.01, 5.28, 41.43], [2.82, 7.72, 41.43], [2.4, 6.5, 40.52], [8.12, 7.31, 40.52], [2.01, 1.21, 39.62], [1.2, 6.9, 39.61], [0.79, 5.68, 38.73], [1.6, 8.12, 38.73], [2.01, 5.28, 37.83], [2.82, 7.72, 37.83], [2.42, 6.5, 36.93], [8.11, 7.31, 36.93], [2.01, 1.21, 36.03], [1.2, 6.9, 36.03], [0.79, 5.68, 35.13], [1.6, 8.12, 35.13], [0.38, 0.4, 34.23], [2.82, 7.72, 34.23], [2.42, 6.5, 33.33], [8.11, 7.31, 33.33], [2.01, 1.21, 32.43], [1.2, 6.91, 32.42], [0.78, 5.67, 31.54], [1.6, 0.01, 31.55], [0.38, 0.41, 30.61], [2.81, 7.72, 30.6], [2.3, 6.53, 29.76], [0.04, 7.29, 29.77], [1.2, 7.01, 28.94], [3.63, 6.09, 42.7], [2.41, 2.42, 42.33], [3.23, 4.89, 42.33], [3.63, 2.03, 41.43], [4.45, 4.47, 41.43], [4.03, 3.25, 40.52], [1.62, 4.05, 40.52], [3.64, 6.09, 39.62], [2.82, 3.65, 39.61], [2.42, 2.43, 38.73], [3.23, 4.87, 38.73], [3.64, 2.03, 37.83], [4.45, 4.46, 37.83], [4.04, 3.25, 36.93], [1.6, 4.06, 36.93], [3.64, 6.09, 36.03], [2.82, 3.65, 36.03], [2.42, 2.43, 35.13], [3.23, 4.87, 35.13], [2.01, 5.28, 34.23], [4.45, 4.46, 34.23], [4.04, 3.25, 33.33], [1.6, 4.06, 33.33], [3.63, 6.09, 32.43], [2.82, 3.65, 32.42], [2.41, 2.41, 31.55], [3.23, 4.89, 31.55], [2.0, 5.28, 30.58], [4.42, 4.44, 30.62], [3.98, 3.25, 29.78], [1.7, 4.02, 29.78], [2.86, 3.72, 28.97], [6.89, 7.72, 42.7], [5.66, 4.05, 42.33], [6.48, 6.51, 42.33], [6.89, 3.65, 41.43], [7.7, 6.09, 41.43], [7.28, 4.88, 40.52], [4.87, 5.68, 40.52], [6.89, 7.72, 39.62], [6.07, 5.28, 39.61], [5.67, 4.06, 38.73], [6.48, 6.5, 38.73], [6.89, 3.65, 37.83], [7.7, 6.09, 37.83], [7.29, 4.87, 36.93], [4.85, 5.68, 36.93], [6.89, 7.72, 36.03], [6.07, 5.28, 36.03], [5.67, 4.06, 35.13], [6.48, 6.5, 35.13], [5.26, 6.9, 34.23], [7.7, 6.09, 34.23], [7.29, 4.87, 33.33], [4.85, 5.68, 33.33], [6.89, 7.72, 32.43], [6.08, 5.28, 32.42], [5.66, 4.04, 31.54], [6.48, 6.52, 31.54], [5.25, 6.93, 30.61], [7.73, 6.12, 30.61], [7.28, 4.87, 29.73], [4.86, 5.67, 29.72], [6.07, 5.27, 29.33], [0.38, 4.47, 42.7], [7.29, 0.8, 42.33], [8.11, 3.26, 42.33], [0.38, 0.4, 41.43], [1.2, 2.84, 41.43], [0.78, 1.62, 40.52], [6.49, 2.43, 40.52], [0.38, 4.46, 39.62], [7.7, 2.03, 39.61], [7.29, 0.81, 38.73], [8.11, 3.25, 38.73], [0.38, 0.4, 37.83], [1.2, 2.84, 37.83], [0.79, 1.62, 36.93], [6.48, 2.43, 36.93], [0.38, 4.46, 36.03], [7.7, 2.03, 36.03], [7.29, 0.81, 35.13], [8.11, 3.25, 35.13], [6.89, 3.65, 34.23], [1.2, 2.84, 34.23], [0.79, 1.62, 33.33], [6.48, 2.43, 33.33], [0.39, 4.47, 32.43], [7.7, 2.02, 32.42], [7.28, 0.79, 31.55], [8.11, 3.26, 31.55], [6.9, 3.62, 30.62], [1.21, 2.84, 30.6], [0.72, 1.64, 29.78], [6.56, 2.4, 29.77], [7.74, 2.1, 28.97], [5.26, 2.84, 42.7], [4.04, 7.3, 42.33], [4.86, 1.63, 42.33], [5.26, 6.9, 41.43], [6.07, 1.21, 41.43], [5.65, 8.13, 40.52], [3.24, 0.8, 40.52], [5.26, 2.84, 39.62], [4.45, 0.4, 39.61], [4.04, 7.31, 38.73], [4.85, 1.62, 38.73], [5.26, 6.9, 37.83], [6.07, 1.21, 37.83], [5.67, 8.12, 36.93], [3.23, 0.81, 36.93], [5.26, 2.84, 36.03], [4.45, 0.4, 36.03], [4.04, 7.31, 35.13], [4.85, 1.62, 35.13], [3.64, 2.03, 34.23], [6.07, 1.21, 34.23], [5.67, 8.12, 33.33], [3.23, 0.81, 33.33], [5.26, 2.84, 32.43], [4.45, 0.4, 32.42], [4.03, 7.29, 31.55], [4.86, 1.63, 31.55], [3.63, 2.02, 30.61], [6.07, 1.21, 30.6], [5.58, 0.02, 29.76], [3.3, 0.78, 29.77], [4.41, 0.33, 28.95]], "relaxed_positions_A": [[8.12, 0.0, 7.7], [8.13, 8.13, 9.58], [8.13, 2.03, 9.56], [2.03, 8.13, 9.56], [4.06, 4.07, 11.47], [2.03, 2.03, 11.6], [2.03, 2.03, 13.49], [2.03, 0.0, 13.49], [0.0, 2.03, 13.49], [2.03, 2.03, 15.39], [0.0, 0.0, 15.39], [0.0, 0.0, 17.29], [0.0, 2.03, 17.29], [2.03, 0.0, 17.29], [4.06, 4.06, 19.19], [2.03, 2.03, 19.2], [2.03, 2.03, 21.1], [2.03, 0.0, 21.1], [0.0, 2.03, 21.1], [2.02, 2.02, 22.99], [8.13, 0.04, 22.84], [-0.01, 7.53, 24.68], [8.23, 1.61, 25.15], [2.12, 0.11, 25.01], [2.85, 3.61, 27.63], [8.12, 4.07, 7.7], [8.13, 4.06, 9.58], [8.13, 6.09, 9.56], [2.03, 4.06, 9.56], [4.06, 0.0, 11.47], [2.03, 6.1, 11.6], [2.03, 6.1, 13.49], [2.03, 4.06, 13.49], [0.0, 6.1, 13.49], [2.03, 6.1, 15.39], [0.0, 4.06, 15.39], [0.0, 4.06, 17.29], [0.0, 6.1, 17.29], [2.03, 4.06, 17.29], [4.06, 8.13, 19.19], [2.03, 6.1, 19.2], [2.03, 6.1, 21.1], [2.03, 4.06, 21.1], [0.0, 6.1, 21.1], [2.03, 6.09, 23.01], [-0.08, 4.2, 23.15], [8.11, 3.54, 24.94], [-0.03, 4.53, 26.59], [1.92, 3.8, 24.97], [4.65, 1.03, 27.73], [4.05, 0.0, 7.7], [4.06, 8.13, 9.58], [4.06, 2.03, 9.56], [6.09, 8.13, 9.56], [8.13, 4.07, 11.47], [6.1, 2.03, 11.6], [6.1, 2.03, 13.49], [6.1, 0.0, 13.49], [4.06, 2.03, 13.49], [6.1, 2.03, 15.39], [4.06, 0.0, 15.39], [4.06, 0.0, 17.29], [4.06, 2.03, 17.29], [6.1, 0.0, 17.29], [8.13, 4.06, 19.19], [6.1, 2.03, 19.2], [6.1, 2.03, 21.1], [6.1, 0.0, 21.1], [4.06, 2.03, 21.1], [6.13, 2.04, 22.99], [4.08, 8.06, 23.04], [4.08, 8.42, 24.9], [3.96, 2.19, 25.3], [6.03, 8.42, 25.06], [7.61, 1.87, 27.67], [4.05, 4.07, 7.7], [4.06, 4.06, 9.58], [4.06, 6.09, 9.56], [6.09, 4.06, 9.56], [8.13, 0.0, 11.47], [6.1, 6.1, 11.6], [6.1, 6.1, 13.49], [6.1, 4.06, 13.49], [4.06, 6.1, 13.49], [6.1, 6.1, 15.39], [4.06, 4.06, 15.39], [4.06, 4.06, 17.29], [4.06, 6.1, 17.29], [6.1, 4.06, 17.29], [8.13, 8.13, 19.19], [6.1, 6.1, 19.2], [6.1, 6.1, 21.1], [6.1, 4.06, 21.1], [4.06, 6.1, 21.1], [6.09, 6.12, 23.01], [4.08, 3.94, 22.89], [4.07, 4.42, 24.78], [4.11, 7.03, 26.23], [6.16, 3.55, 25.13], [1.25, 7.22, 27.64], [2.02, 1.29, 42.75], [0.8, 5.75, 42.37], [1.62, 0.08, 42.37], [2.02, 5.35, 41.47], [2.83, 7.79, 41.47], [2.41, 6.58, 40.56], [8.13, 7.38, 40.56], [2.02, 1.29, 39.66], [1.21, 6.98, 39.66], [0.8, 5.76, 38.77], [1.61, 8.2, 38.77], [2.02, 5.35, 37.87], [2.83, 7.79, 37.87], [2.43, 6.57, 36.97], [8.12, 7.38, 36.97], [2.02, 1.29, 36.07], [1.21, 6.98, 36.07], [0.8, 5.76, 35.17], [1.61, 8.2, 35.17], [0.39, 0.47, 34.27], [2.83, 7.79, 34.27], [2.43, 6.57, 33.37], [8.12, 7.38, 33.37], [2.02, 1.28, 32.47], [1.21, 6.98, 32.47], [0.8, 5.74, 31.58], [1.62, 0.08, 31.58], [0.4, 0.49, 30.65], [2.83, 7.8, 30.63], [2.28, 6.61, 29.79], [0.06, 7.36, 29.8], [1.2, 7.04, 28.93], [3.64, 6.17, 42.75], [2.42, 2.5, 42.37], [3.24, 4.96, 42.37], [3.65, 2.1, 41.47], [4.46, 4.54, 41.47], [4.04, 3.32, 40.56], [1.63, 4.13, 40.56], [3.65, 6.16, 39.66], [2.83, 3.73, 39.66], [2.43, 2.51, 38.77], [3.24, 4.95, 38.77], [3.65, 2.1, 37.87], [4.46, 4.54, 37.87], [4.05, 3.32, 36.97], [1.61, 4.13, 36.97], [3.65, 6.16, 36.07], [2.83, 3.73, 36.07], [2.43, 2.51, 35.17], [3.24, 4.95, 35.17], [2.02, 5.35, 34.27], [4.46, 4.54, 34.27], [4.05, 3.32, 33.37], [1.61, 4.13, 33.37], [3.65, 6.16, 32.47], [2.83, 3.72, 32.47], [2.42, 2.48, 31.58], [3.25, 4.96, 31.58], [2.02, 5.35, 30.63], [4.44, 4.53, 30.66], [3.98, 3.34, 29.81], [1.75, 4.08, 29.8], [2.85, 3.68, 28.94], [6.9, 7.79, 42.75], [5.67, 4.12, 42.37], [6.5, 6.59, 42.37], [6.9, 3.73, 41.47], [7.71, 6.17, 41.47], [7.29, 4.95, 40.56], [4.88, 5.75, 40.56], [6.9, 7.79, 39.66], [6.09, 5.35, 39.66], [5.68, 4.13, 38.77], [6.49, 6.57, 38.77], [6.9, 3.73, 37.87], [7.71, 6.16, 37.87], [7.3, 4.95, 36.97], [4.87, 5.76, 36.97], [6.9, 7.79, 36.07], [6.09, 5.35, 36.07], [5.68, 4.13, 35.17], [6.49, 6.57, 35.17], [5.27, 6.98, 34.27], [7.71, 6.16, 34.27], [7.3, 4.95, 33.37], [4.87, 5.76, 33.37], [6.9, 7.79, 32.47], [6.09, 5.35, 32.47], [5.68, 4.12, 31.57], [6.5, 6.58, 31.57], [5.26, 7.01, 30.65], [7.73, 6.17, 30.65], [7.3, 4.95, 29.75], [4.88, 5.75, 29.75], [6.09, 5.35, 29.33], [0.39, 4.54, 42.75], [7.3, 0.87, 42.37], [8.12, 3.33, 42.37], [0.39, 0.47, 41.47], [1.21, 2.91, 41.47], [0.79, 1.7, 40.56], [6.51, 2.5, 40.56], [0.4, 4.54, 39.66], [7.71, 2.1, 39.66], [7.3, 0.88, 38.77], [8.12, 3.32, 38.77], [0.39, 0.47, 37.87], [1.21, 2.91, 37.87], [0.8, 1.69, 36.97], [6.49, 2.51, 36.97], [0.39, 4.54, 36.07], [7.71, 2.1, 36.07], [7.3, 0.88, 35.17], [8.12, 3.32, 35.17], [6.9, 3.73, 34.27], [1.21, 2.91, 34.27], [0.8, 1.69, 33.37], [6.49, 2.51, 33.37], [0.4, 4.54, 32.47], [7.71, 2.1, 32.47], [7.3, 0.87, 31.59], [8.13, 3.34, 31.58], [6.91, 3.7, 30.65], [1.21, 2.91, 30.64], [0.71, 1.73, 29.79], [6.57, 2.48, 29.81], [7.69, 2.05, 28.96], [5.27, 2.92, 42.75], [4.05, 7.37, 42.37], [4.87, 1.71, 42.37], [5.27, 6.98, 41.47], [6.09, 1.29, 41.47], [5.67, 8.2, 40.56], [3.25, 0.88, 40.56], [5.27, 2.91, 39.66], [4.46, 0.47, 39.66], [4.05, 7.38, 38.77], [4.87, 1.69, 38.77], [5.27, 6.98, 37.87], [6.09, 1.29, 37.87], [5.68, 8.2, 36.97], [3.24, 0.88, 36.97], [5.27, 2.91, 36.07], [4.46, 0.47, 36.07], [4.05, 7.38, 35.17], [4.87, 1.69, 35.17], [3.65, 2.1, 34.27], [6.09, 1.29, 34.27], [5.68, 8.2, 33.37], [3.24, 0.88, 33.37], [5.27, 2.91, 32.48], [4.46, 0.47, 32.47], [4.04, 7.37, 31.57], [4.87, 1.7, 31.59], [3.64, 2.09, 30.65], [6.09, 1.29, 30.66], [5.61, 0.1, 29.8], [3.33, 0.85, 29.79], [4.51, 0.61, 28.97]], "largest_force_eV_per_A": 0.164}, "notes_on_the_results": {"warnings": ["BN's bare levels, and so the dipole, are those of its partly filled plane, and may be far from a real surface's. So may the line-up, where the crystals hardly bond.", "The joined cell has rearranged, moving an atom of F in SnF₄ by 2.4 Å, and another search could end elsewhere.", "The crystals have begun to react or mix, and the values include that. These atoms have lost at least half of their shortest bonds to their own crystal, and are bonded to the other: 4 F of SnF₄ (from Sn to B)."]}, "run_times": ["structure search with the learned potential PET-MAD and D3 (260 atoms): 1,311 s on 16 vCPUs (AMD EPYC).", "r²SCAN+rVV10 potentials and edges of a bulk crystal in our DFT code, 2 runs (2 to 5 atoms): 5 s each on 16 vCPUs (AMD EPYC).", "HSE06 band edges of a bulk crystal in our DFT code, 2 runs (2 to 5 atoms): 6 s each on 16 vCPUs (AMD EPYC).", "r²SCAN+rVV10 relaxation of a slab in our DFT code, 4 runs (100 to 260 atoms): 88 to 1,185 s each on 16 vCPUs (AMD EPYC).", "r²SCAN+rVV10 single point of a slab in our DFT code, 3 runs (100 to 260 atoms): 78 to 434 s each on 16 vCPUs (AMD EPYC, Intel Xeon)."]}